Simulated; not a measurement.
{"property": "local vibrational modes of a defect", "host": "monoclinic HfO₂", "formula": "HfO2", "defect": "an interstitial H paired with an interstitial N", "symbol": "H_i–N_i", "charge": "0", "space_group_of_the_host": "P2_1/c", "series": ["Local modes of an interstitial H paired with another defect, in monoclinic HfO₂", "Local modes of H_i–N_i in monoclinic HfO₂, by charge", "Local modes of H_i–N_i(0) across hosts"], "method": "Every value is calculated by DFT, and not measured, in the plane-wave PAW program VASP 6.6.1, and is in the meta-GGA r²SCAN unless it's under another method's name. The cell has 96 sites, on the lattice of r²SCAN in our DFT code, with one mean-value k-point, a cutoff of 500 eV and the PAW files H_GW, Hf_sv_GW, N_GW_new and O_GW_new. Each run began with a rough one in PBEsol. The form and spin that it starts from were the lowest at this charge in HSE06, in a search of many sites, shapes and spins in our DFT code, on an earlier build, in which this charge is stable for some Fermi levels. That leaves out states whose carrier spreads into the host's bands. Such a search misses a lower form in about 4% of cases. r²SCAN relaxed that start, and moved each light atom (H#2 and N#1) by ±0.02 Å along three axes. The other force constants began as the perfect supercell's in r²SCAN, with guessed springs for new bonds. Those that a local mode needs were then calculated, by further moves along it, until at least 95% of it lay along calculated moves. That analysis is by our own code. To compare methods, the screened hybrid HSE06 and the GGAs PBEsol and RPBE were each set to relax the defect in that cell, and to move it there along the highest of those modes, up to three (only the highest of a degenerate set), allowing for a small change in their shape. All keep that one lattice. Each method's own would change its values. A stretch's anharmonic levels solve Schrödinger's equation on r²SCAN's curve along that mode alone. That leaves out its coupling to bends, rotation and the neighbours' own motion, which matters most for H between two atoms or in a strong hydrogen bond. There is no dispersion term, spin–orbit coupling, temperature or zero-point expansion of the lattice.", "lab_check": "For modes of H, r²SCAN passed a check against 43 measured lines, mostly stretches, in Si, Ge, III–V and II–VI compounds and oxides. Taking the anharmonic fundamental where one is given, it was 3.3% off on average and 12% at worst, and its changes between defects in one host were 15% off, with the right sign in all 61 that were over 3%. Ten of those stretches have only a harmonic value, which was 5% too high on average. With the same anharmonic shifts, HSE06 was about 4% off (mostly too high), PBEsol 6% (mostly too low) and RPBE 3%. For modes of heavier atoms, r²SCAN passed a check against 45 measured lines in semiconductors, with none in an oxide. It found no mode for one. Its harmonic values of the rest were 2.0% off on average and 9% at worst, and its changes between defects in one host were 8% off, with the right sign in 269 of the 270 that were over 3%. HSE06 was about 2% off, and PBEsol and RPBE 3 to 4% too low. Over both H and heavier atoms, 45 isotope shifts were 4.6% off. Most of the measured lines were read in abstracts, reviews and tables, and no mode in a gap of the host's bands was among them.", "known_error": "In 95 defects in oxides, nitrides and other crystals with wide gaps, a cell of about twice this size changed local modes by 0.5% on average and 2.6% at most, but for one that relaxed otherwise. A 2×2×2 k-mesh changed those of about 120 defects by 0.2% on average and 3% at most. Harder PAW files at 950 eV changed 115 defects' modes by 0.5% on average and 7% at most. Moving every atom changed three defects' by at most 0.2%. A mode near a band's edge can count as local in one cell and not in another, and one can be missed if it's weakly localised, above all in a gap, or if it lies mostly on a displaced neighbour. Under 1,000 cm⁻¹ HSE06's values, which come from its forces, are now and then rough. ", "definitions": "A local mode here lies outside the perfect crystal's phonon bands (over 1% above their top, or in a gap and 2.5% clear of them), and has at least 30% of its kinetic energy on the light atoms and their neighbours. The defect's other atoms may have modes of their own, which are given apart, and only where they were calculated and lie over 2% above the bands. The point group is that of the atoms within about 3 Å of the defect, to 0.05 Å. Modes that it makes degenerate are given as one, at their mean, since the cell's shape and its k-points can split them, and can lower the point group too. Wavenumbers are harmonic unless they're called anharmonic, and are for each element's commonest isotope. Whether a mode shows in infrared absorption or Raman scattering isn't calculated. A light atom's force constants and own wavenumbers are with every other atom held, along its three principal axes, and aren't lines of a spectrum. Its quartiles are those of the wavenumbers among which its kinetic energy along that axis is shared once all atoms move. Inside the host's bands these are rough, since they rest mostly on the perfect crystal's force constants, and are no sharp lines. A small v is a vacancy.", "structure_in_r²SCAN": {"shape": "One N lies between the sites, with 1 H at 1.02 Å, 1 O at 1.48 Å and 3 Hf at 2.20 to 2.76 Å. One H lies between the sites, with 1 N at 1.02 Å and 2 O at 1.83 to 1.98 Å. Those two atoms are 1.02 Å apart.", "point_group": "C1", "atoms_Å": {"N#1": "0.000 0.000 0.000", "H#2": "0.538 0.750 0.424", "O#3": "-0.473 -0.788 1.161", "Hf#4": "-2.027 0.642 0.577", "Hf#5": "0.939 -2.015 0.055", "Hf#6": "0.487 0.186 2.895", "Hf#7": "0.879 3.280 0.166", "Hf#8": "1.300 0.165 -2.424", "O#9": "1.510 1.769 1.592"}, "largest_force_left_eV/Å": 0.008}, "electrons_in_r²SCAN": {"net_spin_μB": 0, "least_gap_within_one_spin_at_the_k_point_eV": 4.44, "energies_of_other_net_spins_above_it_unrelaxed_eV": {"2 μB": 4.59}}, "top_of_the_host's_phonon_bands_in_r²SCAN": "820 cm⁻¹, from the force constants of a perfect cell of 144 sites. Those lack the long-range field of the longest longitudinal optical waves, which may lie higher, or in a gap. Without that field a gap among the optical bands can also close, and a mode in it then isn't listed.", "local_modes": [{"r²SCAN_wavenumber_cm⁻¹": 3398, "degeneracy": 1, "lies": "314% above the host's phonon bands", "motion": "It mainly stretches N#1–H#2.", "shares_of_its_kinetic_energy": {"H#2": 0.94, "N#1": 0.07}, "moves_for_a_longest_of_1": {"N#1": "-0.04 -0.05 -0.03", "H#2": "0.53 0.74 0.41"}, "changes_of_bonds_with_those_moves": {"N#1–H#2": 1.07, "H#2–Hf#6": -0.22, "H#2–Hf#7": -0.76, "H#2–Hf#4": 0.54}, "isotopes_in_r²SCAN": [{"change": "D in place of H at H#2", "wavenumber_cm⁻¹": 2482, "shift_cm⁻¹": -915.7, "ratio_of_H's_to_D's": 1.369}, {"change": "¹⁵N in place of ¹⁴N at N#1", "wavenumber_cm⁻¹": 3391, "shift_cm⁻¹": -7.3}], "anharmonic_in_r²SCAN": {"fundamental_cm⁻¹": 3222, "change_from_the_harmonic_%": -5.2, "first_overtone_cm⁻¹": 6258, "fundamental_with_D_cm⁻¹": 2389, "ratio_of_H's_to_D's": 1.348, "change_in_N#1–H#2_in_Å_and_energy_in_eV": ["-0.261 2.658", "-0.131 0.466", "0.000 0.000", "0.131 0.256", "0.261 0.778", "0.392 1.341", "0.523 1.841"]}, "by_method_cm⁻¹": {"r²SCAN": 3398, "HSE06": 3452, "PBEsol": 3231, "RPBE": 3340}, "methods'_range_as_%_of_their_mean": 6.6}, {"r²SCAN_wavenumber_cm⁻¹": 1460, "degeneracy": 1, "lies": "78% above the host's phonon bands", "motion": "H#2 moves across its bond to N#1: a bend, or wag.", "shares_of_its_kinetic_energy": {"H#2": 0.91, "N#1": 0.05, "O#3": 0.04}, "moves_for_a_longest_of_1": {"N#1": "0.02 0.03 0.05", "H#2": "0.22 0.40 -0.89"}, "changes_of_bonds_with_those_moves": {"H#2–Hf#6": 0.96, "H#2–Hf#7": -0.52, "H#2–Hf#4": 0.29}, "isotopes_in_r²SCAN": [{"change": "D in place of H at H#2", "wavenumber_cm⁻¹": 1077, "shift_cm⁻¹": -382.5, "ratio_of_H's_to_D's": 1.355}, {"change": "¹⁵N in place of ¹⁴N at N#1", "wavenumber_cm⁻¹": 1457, "shift_cm⁻¹": -2.4}, {"change": "¹⁸O in place of ¹⁶O at O#3", "wavenumber_cm⁻¹": 1457, "shift_cm⁻¹": -2.8}], "by_method_cm⁻¹": {"r²SCAN": 1460, "HSE06": 1483, "PBEsol": 1396, "RPBE": 1404}, "methods'_range_as_%_of_their_mean": 6.1}, {"r²SCAN_wavenumber_cm⁻¹": 991, "degeneracy": 1, "lies": "21% above the host's phonon bands", "motion": "H#2 moves across its bond to N#1: a bend, or wag.", "shares_of_its_kinetic_energy": {"H#2": 0.93, "N#1": 0.05}, "moves_for_a_longest_of_1": {"N#1": "-0.04 0.05 -0.01", "H#2": "0.83 -0.56 -0.05"}, "changes_of_bonds_with_those_moves": {"H#2–Hf#7": 0.43, "H#2–Hf#4": 0.81}, "isotopes_in_r²SCAN": [{"change": "D in place of H at H#2", "no_value": "It then mixes with other modes, or no longer counts as local."}, {"change": "¹⁵N in place of ¹⁴N at N#1", "wavenumber_cm⁻¹": 989, "shift_cm⁻¹": -1.6}], "by_method_cm⁻¹": {"r²SCAN": 991, "HSE06": 1009, "PBEsol": 961, "RPBE": 967}, "methods'_range_as_%_of_their_mean": 4.9}, {"r²SCAN_wavenumber_cm⁻¹": 902, "degeneracy": 1, "lies": "10% above the host's phonon bands", "motion": "It mainly stretches O#3–N#1.", "shares_of_its_kinetic_energy": {"N#1": 0.5, "O#3": 0.47}, "moves_for_a_longest_of_1": {"N#1": "0.37 0.49 -0.79", "H#2": "-0.31 0.43 0.21", "O#3": "-0.27 -0.39 0.78"}, "changes_of_bonds_with_those_moves": {"H#2–Hf#6": -0.11, "H#2–Hf#7": -0.36, "H#2–Hf#4": -0.3, "N#1–O#3": 1.9, "N#1–Hf#4": 0.41, "N#1–Hf#5": 0.31, "N#1–Hf#8": -0.9}, "isotopes_in_r²SCAN": [{"change": "¹⁵N in place of ¹⁴N at N#1", "wavenumber_cm⁻¹": 887, "shift_cm⁻¹": -14.9}, {"change": "¹⁸O in place of ¹⁶O at O#3", "wavenumber_cm⁻¹": 878, "shift_cm⁻¹": -24.0}]}], "light_atoms_in_r²SCAN": [{"atom": "H#2", "neighbours_Å": {"N#1": 1.016, "Hf#6": 2.535, "Hf#7": 2.566, "Hf#4": 2.571}, "nearest_N_O_or_F_that_it_faces": "O#9, at 1.83 Å from it and 2.82 Å from N#1, with an angle of 164° at the H", "principal_axes": [{"axis": "-0.53 -0.75 -0.40", "force_constant_eV/Å²": 40.1, "own_wavenumber_cm⁻¹": 3288, "quartiles_cm⁻¹": [3400, 3400, 3400]}, {"axis": "-0.19 -0.36 0.92", "force_constant_eV/Å²": 7.25, "own_wavenumber_cm⁻¹": 1398, "quartiles_cm⁻¹": [1460, 1460, 1460]}, {"axis": "-0.83 0.56 0.05", "force_constant_eV/Å²": 3.48, "own_wavenumber_cm⁻¹": 969, "quartiles_cm⁻¹": [990, 990, 990]}], "harmonic_zero_point_energy_saved_by_D_meV": 100}, {"atom": "N#1", "neighbours_Å": {"H#2": 1.016, "O#3": 1.48, "Hf#4": 2.203, "Hf#5": 2.224, "Hf#8": 2.756}, "principal_axes": [{"axis": "-0.50 -0.78 -0.38", "force_constant_eV/Å²": 51.1, "own_wavenumber_cm⁻¹": 996, "quartiles_cm⁻¹": [310, 410, 550]}, {"axis": "-0.27 -0.28 0.92", "force_constant_eV/Å²": 24.4, "own_wavenumber_cm⁻¹": 688, "quartiles_cm⁻¹": [260, 650, 900]}, {"axis": "-0.83 0.56 -0.07", "force_constant_eV/Å²": 14.9, "own_wavenumber_cm⁻¹": 538, "quartiles_cm⁻¹": [450, 500, 570]}]}], "bonds_by_method_Å": {"H#2···O#9": {"r²SCAN": 1.829, "HSE06": 1.826, "PBEsol": 1.803, "RPBE": 1.837}, "N#1–H#2": {"r²SCAN": 1.016, "HSE06": 1.014, "PBEsol": 1.033, "RPBE": 1.022}}, "host_crystal": {"primitive_cell_Å": ["5.1136 0.0000 -0.0068", "0.0000 5.1816 0.0000", "-0.8647 0.0000 5.2237"], "supercell_matrices": {"96 sites": [[0, 0, -2], [2, 0, 1], [-1, -2, 0]]}}, "run_times": ["r²SCAN relaxation, force constants and local modes, in VASP, in the small cell (98 atoms): 2,516 s on 32 vCPUs (AMD EPYC).", "HSE06 relaxation and displacements, in VASP, in the small cell (98 atoms): 5,015 s on 32 vCPUs (AMD EPYC).", "PBEsol relaxation and displacements, in VASP, in the small cell (98 atoms): 864 s on 16 vCPUs (AMD EPYC).", "RPBE relaxation and displacements, in VASP, in the small cell (98 atoms): 1,481 s on 16 vCPUs (Intel Xeon).", "r²SCAN single point at another spin, in VASP, in the small cell (98 atoms): 194 s on 32 vCPUs (AMD EPYC)."]}